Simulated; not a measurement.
{"material": "amorphous Ge₂₄Sb₁₇Si₁₄Se₂₂.₅Te₂₂.₅", "family": "chalcogenide glasses", "design": {"Ge": 24, "As": 0, "Sb": 17, "Si": 14, "Ga": 0, "chalcogens": {"Te": 50, "Se": 50}}, "nominal_atomic_percent": {"Ge": 24, "Sb": 17, "Si": 14, "Se": 22.5, "Te": 22.5}, "method": "One small cell of this glass, which a learned potential quenched from the melt. r²SCAN-D3 in the DFT code relaxed the atoms without spin, in a cell whose volume the potential had set, and HSE06 was run on the result. A gap lies between a cell's highest filled and lowest empty levels at Γ. The gap without tail states leaves about four orbitals per hundred atoms out of each band. The formation energy is from the elements' crystals, with no correction. The quench is many orders of magnitude faster than any real melt's, and the glass has no hydrogen or pores, so a deposited film may be denser or lighter. This composition may crystallise or unmix when it is really melted. In tests r²SCAN-D3 lowered the potential's resting cells by 20 to 75 meV/atom, so the potential's structures are approximate.", "check_against_measurements": "None of these values has been checked against measurements.", "atoms_in_the_cell": {"Ge": 19, "Sb": 14, "Se": 18, "Si": 11, "Te": 18}, "shows_crystalline_order": false, "formation_energy_ev_per_atom": -0.025, "r2scan_gap_ev": 0.924, "r2scan_gap_without_tail_states_ev": 1.248, "hse06_gap_ev": 1.227, "hse06_gap_without_tail_states_ev": 1.566, "relaxation": {"converged": true, "steps": 39, "energy_change_ev": -3.738, "largest_force_left_ev_per_angstrom": 0.035}, "structure_from_the_learned_potential": {"cubic_cell_side_angstrom": 13.553, "positions_angstrom": {"Ge": [[2.644, 9.034, 7.285], [3.815, 7.441, 0.69], [3.468, 7.094, 10.073], [4.823, 3.992, 5.002], [10.003, 3.555, 8.348], [1.465, 4.969, 12.553], [9.428, 10.115, 8.45], [13.392, 8.508, 4.816], [12.299, 10.587, 3.854], [0.366, 12.172, 4.828], [7.642, 0.255, 10.51], [9.594, 2.88, 13.446], [1.298, 0.517, 2.016], [0.236, 3.85, 7.028], [7.927, 6.639, 7.007], [4.022, 10.366, 12.605], [2.804, 11.529, 4.511], [5.711, 7.408, 4.09], [0.851, 3.362, 10.64]], "Sb": [[13.331, 11.847, 7.497], [4.293, 0.989, 13.4], [11.27, 6.246, 4.795], [3.886, 5.297, 7.165], [11.647, 7.787, 11.916], [7.473, 3.547, 4.968], [1.82, 1.605, 7.218], [12.285, 5.557, 2.128], [10.153, 1.064, 9.394], [11.068, 10.826, 1.461], [5.416, 7.768, 6.748], [8.283, 6.229, 4.309], [3.55, 1.655, 4.593], [11.028, 5.486, 10.125]], "Se": [[10.314, 10.513, 5.189], [13.022, 0.165, 0.351], [9.785, 7.651, 8.219], [9.771, 0.136, 6.997], [5.766, 0.379, 5.168], [13.515, 5.182, 9.158], [7.274, 10.417, 7.339], [11.803, 3.33, 12.171], [8.988, 0.132, 3.298], [13.436, 0.795, 4.077], [11.02, 2.888, 2.067], [6.146, 0.36, 8.625], [2.374, 9.105, 4.74], [2.544, 10.873, 1.035], [6.166, 8.356, 0.696], [7.377, 10.507, 3.767], [7.377, 11.983, 0.344], [6.843, 2.816, 2.434]], "Si": [[10.776, 11.658, 7.102], [10.587, 6.674, 0.461], [4.921, 12.17, 9.377], [8.661, 11.711, 2.24], [6.475, 10.405, 9.499], [6.762, 0.656, 3.117], [12.685, 2.392, 0.539], [5.606, 12.931, 1.485], [4.252, 11.242, 2.486], [5.702, 9.369, 2.669], [0.514, 7.238, 12.701]], "Te": [[1.876, 8.964, 11.34], [1.35, 3.445, 1.25], [13.258, 1.086, 9.357], [9.683, 8.467, 1.98], [4.217, 5.635, 2.922], [8.567, 5.372, 13.345], [3.319, 12.742, 11.274], [7.452, 4.279, 8.151], [11.317, 3.557, 5.949], [8.569, 11.012, 10.832], [0.487, 7.819, 1.616], [6.553, 2.082, 12.162], [13.33, 8.994, 7.549], [3.382, 11.668, 7.359], [4.054, 5.443, 12.285], [1.508, 5.627, 5.612], [5.991, 8.105, 10.36], [3.218, 2.873, 9.293]]}}, "structure_relaxed_by_dft": {"cubic_cell_side_angstrom": 13.553, "positions_angstrom": {"Ge": [[2.633, 9.013, 7.407], [3.718, 7.317, 0.985], [3.643, 6.66, 10.347], [4.983, 4.252, 5.187], [11.022, 3.888, 8.74], [1.616, 4.432, 12.162], [9.614, 10.213, 8.074], [13.438, 8.376, 4.571], [12.466, 10.595, 3.578], [0.59, 12.238, 4.365], [8.092, 0.271, 10.839], [8.564, 2.667, 0.622], [1.197, 0.69, 1.68], [0.531, 3.805, 6.956], [7.956, 6.885, 6.942], [3.808, 10.008, 12.45], [3.115, 11.841, 4.521], [4.914, 8.114, 4.412], [0.936, 1.971, 10.629]], "Sb": [[0.008, 12.064, 7.073], [4.594, 1.262, 13.308], [10.639, 7.369, 4.095], [4.469, 5.091, 7.71], [11.545, 7.176, 11.763], [7.628, 3.784, 4.914], [1.85, 1.422, 6.662], [12.286, 5.578, 2.443], [10.271, 1.256, 9.177], [11.03, 10.889, 1.25], [5.471, 7.838, 7.314], [7.843, 6.597, 4.281], [3.69, 1.985, 4.443], [9.85, 4.949, 11.073]], "Se": [[10.425, 10.949, 4.844], [12.623, 0.321, 0.347], [10.036, 7.842, 7.738], [9.825, 0.305, 6.794], [5.836, 0.65, 5.152], [13.47, 3.873, 9.306], [7.296, 10.481, 7.379], [11.185, 2.876, 12.07], [8.895, 0.263, 3.2], [0.053, 0.975, 3.889], [10.88, 3.08, 2.398], [6.575, 0.277, 8.855], [2.642, 9.306, 4.821], [2.432, 10.701, 0.834], [5.925, 8.461, 0.609], [7.426, 10.459, 3.62], [7.4, 12.044, 0.244], [6.538, 2.956, 2.249]], "Si": [[10.97, 11.889, 6.825], [10.702, 6.453, 0.539], [5.287, 12.143, 9.607], [8.669, 11.795, 2.153], [6.799, 10.336, 9.64], [6.672, 0.782, 3.028], [12.14, 2.503, 0.638], [5.617, 13.021, 1.374], [4.06, 11.429, 2.251], [5.551, 9.629, 2.553], [0.46, 6.67, 12.528]], "Te": [[1.684, 8.483, 11.107], [0.946, 3.529, 1.1], [12.571, 13.511, 9.91], [9.599, 8.486, 1.645], [3.825, 5.919, 3.417], [8.377, 5.393, 0.295], [3.681, 12.755, 11.481], [7.834, 4.413, 7.865], [11.558, 4.304, 6.198], [9.105, 10.583, 10.653], [0.298, 7.834, 1.227], [6.708, 2.493, 11.885], [13.371, 9.181, 7.259], [3.484, 11.649, 7.899], [4.145, 5.349, 12.735], [1.907, 6.008, 6.804], [6.134, 7.957, 10.385], [3.151, 2.125, 9.021]]}}, "run_times": ["a learned potential's quench at 0.5 K/ps in LAMMPS, 4 melts to a run, 4 runs (400 atoms): 4,286 to 5,919 s each on 4 vCPUs (AMD EPYC, Intel Xeon).", "a learned potential's quench of 6 small cells in LAMMPS (80 atoms): 245 s on 4 vCPUs (AMD EPYC).", "r²SCAN-D3 relaxation, 6 runs (78 to 82 atoms): 102 to 338 s each on 16 vCPUs (AMD EPYC, Intel Xeon).", "r²SCAN-D3 single point, 6 runs (78 to 82 atoms): 9 to 19 s each on 16 vCPUs (AMD EPYC, Intel Xeon).", "HSE06 single point, 6 runs (78 to 82 atoms): 27 to 67 s each on 16 vCPUs (AMD EPYC, Intel Xeon)."]}